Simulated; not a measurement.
{"material": "F-43m InAs(110) on I4/mmm Dy₂O₂Te(103)", "family": "junctions of semiconductors and insulators", "design": {"substrate": "Dy2O2Te", "film": "InAs", "fit": 1}, "method": "One abrupt interface between two stoichiometric slabs in vacuum, at 0 K, with the film strained to the substrate. Indices are on the axes of each space group's standard setting. Each crystal was relaxed beforehand in r²SCAN+rVV10 in VASP. The learned potential PET-MAD ranked its faces and endings, and with D3 chose the arrangement, and but for magnetic metals and some other magnets set the film's thinning and inner displacements and each slab's far face, which DFT holds as they are. r²SCAN+rVV10 in our DFT code (PAW, 480 eV, dipole correction) relaxed up to 6 Å on each side of the interface, and the same atoms of each slab alone, for up to three pairs of endings. The values are those of the pair with the highest work of separation less the cost of its two cuts, which is the potential's less what the bare slabs gain in DFT. Band edges are those of the unstrained bulk crystals in HSE06, plus any spin–orbit shift from r²SCAN in VASP, lined up by the atoms' potentials in each slab's middle, and followed to the interface along any field there.", "check_against_measurements": {"summary": "The valence offsets were compared with published measurements on 103 pairs, whatever face was measured, and the conduction offsets on 40, many of them derived from measured gaps. They were 0.91 and 0.93 eV off (root mean square). Half of the valence offsets were within 0.38 eV, but 19 missed by over 1 eV, and the worst by 3.9 eV. Sorted afterwards, those with a face that is said to be made neutral by a partly filled plane, or with a warning of a field, did no better than predicting no change, and those with a gap of over 6 eV were about 1.2 eV off. The work and the dipole are unchecked. About a fifth of the library was added after this comparison: most of its magnets, ordered alloys and semimetals, every crystal of over 24 atoms, and those with Pr, Nd or a noble gas.", "properties": {"valence offset": {"bar": "missed, with a mean error in a change of 0.92 eV, against a bar of 0.35 and 1.76 for predicting no change", "least_change_taken_as_resolved": "0.95 eV"}, "conduction offset": {"bar": "missed, with a mean error in a change of 0.70 eV, against a bar of 0.35 and 1.42 for predicting no change", "least_change_taken_as_resolved": "0.95 eV"}}}, "known_limit": "Where our DFT code holds a lanthanide's 4f shell in the core, it uses pslibrary's PAW files with an added f projector. That projector was set by agreement with VASP, so a repeat in VASP isn't wholly independent. Our DFT code often warns that a k-mesh, which is shifted off Γ, lacks the crystal's symmetry. For 107 bulk crystals with that warning, the HSE06 gaps were within 0.1 eV of VASP's. Its effect on the slabs is untested.", "warnings": ["The 4f electrons of Dy are held in the core, as for a trivalent atom, by pslibrary's PAW files with an added f projector that was set by agreement with VASP.", "Nothing tests how far the two crystals would react in time, or whether this interface could be grown. Other faces, endings or oxygen contents can give very different values."], "caution": "Some of these results are doubtful; see the notes after them.", "substrate": {"formula": "Dy2O2Te", "space_group": "I4/mmm", "lattice_lengths_A": [3.899, 3.899, 12.369], "face": "(103)", "cells_in_the_ending": 1, "outer_planes_before_relaxing": "O, Dy₂Te at 0.7 Å, O at 1.4 Å, O at 2.8 Å", "on_the_relaxed_bare_face": "each element's outermost atom lies at a depth of 0.0 Å for O, 0.6 Å for Te and 0.7 Å for Dy", "hse06_gap_eV": 1.67, "r2scan_rvv10_gap_without_spin_orbit_coupling_eV": 1.45, "spin_orbit_coupling_included": true, "bare_ionisation_energy_eV": 4.56, "bare_electron_affinity_eV": 2.89}, "film": {"formula": "InAs", "space_group": "F-43m", "lattice_lengths_A": [6.088, 6.088, 6.088], "face": "(110)", "cells_in_the_ending": 1, "outer_planes_before_relaxing": "InAs, InAs at 2.2 Å", "on_the_relaxed_bare_face": "each element's outermost atom lies at a depth of 0.0 Å for As and 0.7 Å for In", "note": "The lattice lengths are the unstrained crystal's, and the bare levels the strained film's.", "hse06_gap_eV": 0.29, "r2scan_rvv10_gap_without_spin_orbit_coupling_eV": 0.12, "spin_orbit_coupling_included": true, "bare_ionisation_energy_eV": 5.06, "bare_electron_affinity_eV": 4.77}, "fit": "4 cells of InAs(110) on 3 of Dy₂O₂Te(103), with [1-11] along [3-3-1], in 99.5 Å² and 208 atoms; the film is strained by −1.1% and −3.9% in the plane and +2.5% along its normal", "values": {"valence_offset_eV": 0.33, "conduction_offset_eV": -1.05, "work_of_separation_J_per_m2": 0.78, "shortest_distance_across_A": 2.31, "interface_dipole_eV": 0.83, "alignment": "straddling (type I), with the lower conduction edge in InAs and the higher valence edge in InAs"}, "standard_errors": {}, "definitions": {"valence_offset_eV": "The film's valence edge less the substrate's.", "conduction_offset_eV": "The film's conduction edge less the substrate's.", "work_of_separation_J_per_m2": "The energy to part the interface into two relaxed slabs, with the film still strained.", "shortest_distance_across_A": "The shortest distance between an atom of the substrate and one of the film.", "interface_dipole_eV": "How far joining raises the film's levels against the substrate's, from where a common vacuum level puts them."}, "search": ["the learned potential PET-MAD, with D3's dispersion, relaxed 32 placings, and has a work of separation of 0.81 J/m² for this one", "Dy₂O₂Te ends, before relaxing and in one cell of its face, in O, Dy₂Te at 0.7 Å, O at 1.4 Å, O at 2.8 Å", "InAs ends, before relaxing and in one cell of its face, in InAs, InAs at 2.2 Å", "the potential has no spin, and was given Y in place of Dy"], "other_endings": [], "bonding": "shortest distance across 2.31 Å (In–O, the film's atom first); contacts within 1.17 times their covalent radii and 0.7 Å of both atoms' shortest: In–O 2.0 per nm² at 2.31–2.34 Å, In–Te 2.0 per nm² at 2.92–3.07 Å, As–Dy 4.0 per nm² at 2.96–2.99 Å", "structure": {"cell_A": [[-5.848, -8.511, 0.0], [5.848, -8.511, 0.0], [0.0, 0.0, 60.48]], "symbols": "O Dy Te Dy O O Dy Te Dy O O Dy Te Dy O O Dy Te Dy O O Dy Te Dy O O Dy Te Dy O O Dy Te Dy O O Dy Te Dy O O Dy Te Dy O O Dy Te Dy O O Dy Te Dy O O Dy Te Dy O O Dy Te Dy O O Dy Te Dy O O Dy Te Dy O O Dy Te Dy O O Dy Te Dy O O Dy Te Dy O O Dy Te Dy O O Dy Te Dy O O Dy Te Dy O O Dy Te Dy O O Dy Te Dy O O Dy Te Dy O In As In As In As In As In As In As In As In As In As In As In As In As In As In As In As In As In As In As In As In As In As In As In As In As In As In As In As In As In As In As In As In As In As In As In As In As In As In As In As In As In As In As In As In As", "substrate_atoms": 120, "positions_from_the_learned_potential_A": [[0.0, -1.94, 7.4], [-0.0, -4.04, 8.18], [-1.96, -6.76, 8.06], [3.9, -9.66, 8.12], [-1.95, -3.22, 8.84], [0.0, -4.51, 10.3], [-0.0, -6.68, 10.86], [0.0, -0.94, 10.9], [-1.95, -3.74, 11.05], [-1.95, -5.88, 11.65], [0.0, -7.22, 13.06], [3.9, -9.34, 13.73], [0.0, -3.63, 13.76], [-1.95, -6.43, 13.8], [0.0, -0.04, 14.47], [3.9, -9.9, 15.89], [-1.95, -3.51, 16.56], [0.0, -6.31, 16.6], [-0.0, -0.59, 16.63], [0.0, -2.72, 17.3], [-1.95, -4.06, 18.72], [-1.95, -6.19, 19.39], [3.9, -8.99, 19.43], [-0.0, -3.27, 19.47], [0.0, -5.4, 20.14], [-1.95, -6.74, 21.55], [0.0, -0.36, 22.22], [-1.95, -3.15, 22.26], [-0.0, -5.95, 22.3], [0.0, -8.08, 22.97], [0.0, -0.89, 24.41], [0.0, -3.02, 25.01], [-1.97, -5.83, 25.11], [3.85, -8.64, 25.13], [3.87, -10.77, 25.76], [-0.03, -3.52, 27.16], [0.02, -5.66, 27.72], [-1.81, -8.41, 27.85], [3.88, -11.24, 27.91], [-1.81, -4.87, 28.7], [-1.95, -10.45, 7.4], [-1.95, -12.55, 8.18], [1.94, -6.76, 8.06], [-3.9, -9.66, 8.12], [1.95, -3.22, 8.84], [-1.95, -13.02, 10.3], [3.9, -6.68, 10.86], [-1.95, -9.45, 10.9], [1.95, -3.74, 11.05], [1.95, -5.88, 11.65], [3.9, -7.22, 13.06], [-3.9, -9.34, 13.73], [-1.95, -12.14, 13.76], [1.95, -6.43, 13.8], [-1.95, -8.56, 14.47], [-3.9, -9.9, 15.89], [1.95, -3.51, 16.56], [3.9, -6.31, 16.6], [-1.95, -9.11, 16.63], [-1.95, -11.23, 17.3], [1.95, -4.06, 18.72], [1.95, -6.19, 19.39], [-3.9, -8.99, 19.43], [-1.95, -11.78, 19.47], [-1.95, -13.91, 20.14], [1.95, -6.74, 21.55], [-1.95, -8.87, 22.22], [1.95, -3.15, 22.26], [3.9, -5.95, 22.3], [3.9, -8.08, 22.97], [-1.94, -9.43, 24.38], [-1.95, -11.56, 25.07], [1.95, -5.79, 25.04], [-3.87, -8.62, 25.13], [-3.89, -10.74, 25.79], [-1.92, -12.08, 27.26], [3.79, -5.68, 27.97], [1.93, -8.47, 27.72], [-3.91, -11.3, 27.94], [1.85, -4.91, 28.44], [1.95, -10.45, 7.4], [1.95, -12.55, 8.18], [-0.01, -15.27, 8.06], [-0.0, -9.66, 8.12], [-0.0, -11.73, 8.84], [1.95, -13.02, 10.3], [-3.9, -6.68, 10.86], [1.95, -9.45, 10.9], [-0.0, -12.26, 11.05], [-0.0, -14.39, 11.65], [-3.9, -7.22, 13.06], [0.0, -9.34, 13.73], [1.95, -12.14, 13.76], [-0.0, -14.94, 13.8], [1.95, -8.56, 14.47], [0.0, -9.9, 15.89], [0.0, -12.02, 16.56], [-3.9, -6.31, 16.6], [1.95, -9.11, 16.63], [1.95, -11.23, 17.3], [0.0, -12.57, 18.72], [0.0, -14.7, 19.39], [0.0, -8.99, 19.43], [1.95, -11.78, 19.47], [1.95, -13.91, 20.14], [0.0, -15.25, 21.55], [1.95, -8.87, 22.22], [0.0, -11.67, 22.26], [-3.9, -5.95, 22.3], [-3.9, -8.08, 22.97], [1.94, -9.47, 24.34], [1.94, -11.58, 25.07], [-0.0, -14.44, 25.32], [0.02, -8.65, 25.14], [0.01, -10.8, 25.81], [1.93, -12.13, 27.3], [1.92, -14.16, 28.18], [0.05, -0.14, 28.33], [0.0, -11.23, 27.98], [-0.07, -13.33, 28.94], [-1.69, -4.58, 52.34], [2.86, -10.96, 53.08], [1.69, -10.97, 50.69], [0.19, -13.09, 50.56], [-1.27, -4.58, 48.36], [3.08, -10.96, 48.42], [1.68, -10.96, 46.19], [0.18, -13.09, 46.19], [-1.24, -8.84, 43.99], [3.11, -10.96, 43.99], [1.68, -10.96, 41.78], [0.18, -8.83, 41.78], [-1.24, -4.58, 39.58], [3.11, -10.96, 39.58], [1.68, -10.96, 37.37], [0.18, -13.09, 37.37], [-1.2, -4.56, 35.13], [3.12, -10.96, 35.18], [1.69, -10.83, 32.99], [0.32, -13.04, 33.18], [-1.77, -4.63, 31.01], [2.83, -10.88, 30.65], [4.16, -8.83, 52.34], [2.86, -6.71, 53.08], [1.69, -6.71, 50.69], [0.19, -8.84, 50.56], [4.58, -8.83, 48.36], [3.08, -6.71, 48.42], [1.68, -6.71, 46.19], [0.18, -8.83, 46.19], [-1.24, -4.58, 43.99], [3.11, -6.71, 43.99], [1.68, -6.71, 41.78], [0.18, -4.58, 41.78], [4.61, -8.84, 39.58], [3.11, -6.71, 39.58], [1.68, -6.71, 37.37], [0.18, -8.83, 37.37], [4.6, -8.84, 35.19], [3.07, -6.72, 35.13], [1.73, -6.65, 32.85], [0.15, -8.74, 32.86], [4.54, -8.85, 30.92], [3.18, -6.68, 30.69], [-1.69, -13.09, 52.34], [-2.98, -10.96, 53.08], [-4.15, -10.97, 50.69], [0.19, -4.58, 50.56], [-1.27, -13.09, 48.36], [-2.77, -10.96, 48.42], [1.68, -2.45, 46.19], [0.18, -4.58, 46.19], [4.61, -8.84, 43.99], [-2.74, -10.96, 43.99], [1.68, -2.45, 41.78], [0.18, -0.32, 41.78], [-1.24, -13.09, 39.58], [-2.74, -10.96, 39.58], [1.68, -2.45, 37.37], [0.18, -4.58, 37.37], [-1.3, -13.09, 35.23], [-2.75, -10.95, 35.16], [-4.08, -11.06, 32.89], [0.14, -4.59, 32.84], [-1.04, -13.21, 31.02], [-2.68, -11.14, 30.65], [-1.69, -8.83, 52.34], [-2.98, -6.71, 53.08], [-4.15, -6.71, 50.69], [0.19, -0.33, 50.56], [-1.27, -8.83, 48.36], [-2.77, -6.71, 48.42], [-4.16, -6.71, 46.19], [0.18, -0.32, 46.19], [-1.24, -13.09, 43.99], [-2.74, -6.71, 43.99], [-4.16, -6.71, 41.78], [0.18, -13.09, 41.78], [-1.24, -8.84, 39.58], [-2.74, -6.71, 39.58], [-4.16, -6.71, 37.37], [0.18, -0.32, 37.37], [-1.19, -8.85, 35.14], [-2.66, -6.71, 35.25], [-4.24, -6.78, 33.21], [0.22, -0.45, 33.03], [-1.65, -8.79, 30.91], [-3.22, -6.74, 30.86]], "relaxed_positions_A": [[0.0, -1.94, 7.4], [-0.0, -4.04, 8.18], [-1.96, -6.76, 8.06], [3.9, -9.66, 8.12], [-1.95, -3.22, 8.84], [0.0, -4.51, 10.3], [-0.0, -6.68, 10.86], [0.0, -0.94, 10.9], [-1.95, -3.74, 11.05], [-1.95, -5.88, 11.65], [0.0, -7.22, 13.06], [3.9, -9.34, 13.73], [0.0, -3.63, 13.76], [-1.95, -6.43, 13.8], [0.0, -0.04, 14.47], [3.9, -9.9, 15.89], [-1.95, -3.51, 16.56], [0.0, -6.31, 16.6], [0.0, -0.59, 16.63], [0.0, -2.72, 17.3], [-1.95, -4.06, 18.72], [-1.95, -6.19, 19.39], [3.9, -8.99, 19.43], [0.0, -3.27, 19.47], [0.0, -5.4, 20.14], [-1.95, -6.74, 21.55], [0.0, -0.36, 22.22], [-1.95, -3.15, 22.26], [0.0, -5.95, 22.3], [0.0, -8.08, 22.97], [0.0, -0.88, 24.41], [0.0, -3.01, 25.01], [-1.98, -5.82, 25.08], [3.85, -8.64, 25.14], [3.87, -10.77, 25.76], [-0.03, -3.53, 27.16], [0.01, -5.67, 27.71], [-1.81, -8.42, 27.83], [3.89, -11.25, 27.92], [-1.81, -4.87, 28.69], [-1.95, -10.45, 7.4], [-1.95, -12.55, 8.18], [1.94, -6.76, 8.06], [-3.9, -9.66, 8.12], [1.95, -3.22, 8.84], [-1.95, -13.02, 10.3], [3.9, -6.68, 10.86], [-1.95, -9.45, 10.9], [1.95, -3.74, 11.05], [1.95, -5.88, 11.65], [3.9, -7.22, 13.06], [-3.9, -9.34, 13.73], [-1.95, -12.14, 13.76], [1.95, -6.43, 13.8], [-1.95, -8.56, 14.47], [-3.9, -9.9, 15.89], [1.95, -3.51, 16.56], [3.9, -6.31, 16.6], [-1.95, -9.11, 16.63], [-1.95, -11.23, 17.3], [1.95, -4.06, 18.72], [1.95, -6.19, 19.39], [-3.9, -8.99, 19.43], [-1.95, -11.78, 19.47], [-1.95, -13.91, 20.14], [1.95, -6.74, 21.55], [-1.95, -8.87, 22.22], [1.95, -3.15, 22.26], [3.9, -5.95, 22.3], [3.9, -8.08, 22.97], [-1.94, -9.43, 24.38], [-1.96, -11.55, 25.07], [1.96, -5.77, 25.01], [-3.87, -8.62, 25.13], [-3.89, -10.73, 25.79], [-1.92, -12.08, 27.26], [3.78, -5.69, 27.98], [1.94, -8.47, 27.71], [-3.91, -11.31, 27.94], [1.85, -4.9, 28.45], [1.95, -10.45, 7.4], [1.95, -12.55, 8.18], [-0.01, -15.27, 8.06], [-0.0, -9.66, 8.12], [-0.0, -11.73, 8.84], [1.95, -13.02, 10.3], [-3.9, -6.68, 10.86], [1.95, -9.45, 10.9], [-0.0, -12.26, 11.05], [0.0, -14.39, 11.65], [-3.9, -7.22, 13.06], [0.0, -9.34, 13.73], [1.95, -12.14, 13.76], [0.0, -14.94, 13.8], [1.95, -8.56, 14.47], [0.0, -9.9, 15.89], [0.0, -12.02, 16.56], [-3.9, -6.31, 16.6], [1.95, -9.11, 16.63], [1.95, -11.23, 17.3], [0.0, -12.57, 18.72], [0.0, -14.7, 19.39], [0.0, -8.99, 19.43], [1.95, -11.78, 19.47], [1.95, -13.91, 20.14], [0.0, -15.25, 21.55], [1.95, -8.87, 22.22], [0.0, -11.67, 22.26], [-3.9, -5.95, 22.3], [-3.9, -8.08, 22.97], [1.94, -9.47, 24.34], [1.94, -11.58, 25.07], [0.01, -14.47, 25.36], [0.03, -8.66, 25.13], [0.01, -10.81, 25.8], [1.92, -12.13, 27.3], [1.92, -14.16, 28.19], [0.06, -0.16, 28.34], [0.0, -11.25, 27.98], [-0.07, -13.33, 28.94], [-1.68, -4.58, 52.36], [2.87, -10.96, 53.09], [1.7, -10.97, 50.7], [0.19, -13.09, 50.57], [-1.26, -4.58, 48.37], [3.08, -10.96, 48.44], [1.69, -10.96, 46.21], [0.19, -13.09, 46.21], [-1.23, -8.84, 44.0], [3.11, -10.96, 44.0], [1.69, -10.96, 41.8], [0.19, -8.83, 41.8], [-1.23, -4.58, 39.59], [3.11, -10.96, 39.59], [1.69, -10.96, 37.38], [0.19, -13.09, 37.38], [-1.19, -4.56, 35.13], [3.12, -10.96, 35.2], [1.69, -10.84, 33.01], [0.31, -13.03, 33.19], [-1.79, -4.63, 31.02], [2.8, -10.88, 30.65], [4.17, -8.83, 52.36], [2.87, -6.71, 53.09], [1.7, -6.71, 50.7], [0.19, -8.84, 50.57], [4.59, -8.83, 48.37], [3.08, -6.71, 48.44], [1.69, -6.71, 46.21], [0.19, -8.83, 46.21], [-1.23, -4.58, 44.0], [3.11, -6.71, 44.0], [1.69, -6.71, 41.8], [0.19, -4.58, 41.8], [4.61, -8.84, 39.59], [3.11, -6.71, 39.59], [1.69, -6.71, 37.38], [0.19, -8.83, 37.38], [4.6, -8.85, 35.2], [3.08, -6.72, 35.15], [1.74, -6.65, 32.88], [0.15, -8.74, 32.87], [4.52, -8.86, 30.9], [3.15, -6.68, 30.69], [-1.68, -13.09, 52.36], [-2.98, -10.96, 53.09], [-4.15, -10.97, 50.7], [0.19, -4.58, 50.57], [-1.26, -13.09, 48.37], [-2.77, -10.96, 48.44], [1.69, -2.45, 46.21], [0.19, -4.58, 46.21], [4.61, -8.84, 44.0], [-2.73, -10.96, 44.0], [1.69, -2.45, 41.8], [0.19, -0.32, 41.8], [-1.23, -13.09, 39.59], [-2.73, -10.96, 39.59], [1.69, -2.45, 37.38], [0.19, -4.58, 37.38], [-1.3, -13.08, 35.24], [-2.76, -10.95, 35.16], [-4.07, -11.05, 32.88], [0.15, -4.58, 32.84], [-1.05, -13.21, 31.03], [-2.66, -11.12, 30.65], [-1.68, -8.83, 52.36], [-2.98, -6.71, 53.09], [-4.15, -6.71, 50.7], [0.19, -0.33, 50.57], [-1.26, -8.83, 48.37], [-2.77, -6.71, 48.44], [-4.16, -6.71, 46.21], [0.19, -0.32, 46.21], [-1.23, -13.09, 44.0], [-2.73, -6.71, 44.0], [-4.16, -6.71, 41.8], [0.19, -13.09, 41.8], [-1.23, -8.84, 39.59], [-2.73, -6.71, 39.59], [-4.16, -6.71, 37.38], [0.19, -0.32, 37.38], [-1.19, -8.85, 35.15], [-2.66, -6.72, 35.26], [-4.25, -6.78, 33.21], [0.2, -0.45, 33.03], [-1.63, -8.76, 30.89], [-3.24, -6.74, 30.86]], "largest_force_eV_per_A": 0.056}, "notes_on_the_results": {"warnings": ["r²SCAN all but closes InAs's gap, so its edges are less sure."]}, "run_times": ["structure search with the learned potential PET-MAD and D3 (208 atoms): 260 s on 16 vCPUs (AMD EPYC).", "r²SCAN+rVV10 potentials and edges of a bulk crystal in our DFT code, 2 runs (2 to 5 atoms): 4 to 16 s each on 16 vCPUs (AMD EPYC).", "HSE06 band edges of a bulk crystal in our DFT code (5 atoms): 61 s on 16 vCPUs (AMD EPYC).", "HSE06 band edges of a bulk crystal in our DFT code (2 atoms): 6 s on 16 vCPUs (AMD EPYC).", "r²SCAN+rVV10 relaxation of a slab in our DFT code, 3 runs (88 to 208 atoms): 130 to 804 s each on 16 vCPUs (Intel Xeon).", "r²SCAN+rVV10 single point of a slab in our DFT code, 3 runs (88 to 208 atoms): 41 to 421 s each on 16 vCPUs (AMD EPYC, Intel Xeon)."]}